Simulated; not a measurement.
{"formula": "RaSrO2", "space_group": "R-3m", "property": "Bader charges", "method": {"name": "r²SCAN, with Bader's analysis of the density", "program": "our DFT code", "known_error": "In our tests on over 100 crystals, our DFT code's and VASP's mean charges of an element differed by 0.01 e in the median, and by about 0.3 e at most, in perchlorates, where our DFT code's match a calculation with all the electrons."}, "notes": ["A Bader charge is not an oxidation state: in a salt it's usually smaller, and in an alloy it also counts how the atoms share the space.", "Our own script averages the atoms' charges, and gives any maximum of the density on a bond between two like atoms of a non-metal or metalloid to those atoms.", "The values leave out spin–orbit coupling.", "The remaining notes are on the crystal's structure and ground state.", "Nearly all the compounds of Ra from which the hull is built are copies of like elements' compounds, so a missing competing phase is likelier than usual.", "The gap in r²SCAN is typically 20 to 30% too narrow, by our tests.", "With spin–orbit coupling a gap in r²SCAN is usually too narrow, so it needn't be nearer the real one than the gap without."], "structure": {"cell": {"a": 3.834, "c": 19.02}, "sites": [["Ra", "3a", 0, 0, 0], ["Sr", "3b", 0, 0, 0.5], ["O", "6c", 0, 0, 0.2424]], "relaxed_in": "r²SCAN", "starting_structure": "a guess, made by putting other elements into another crystal's structure, with its cell estimated from like compounds, by learned potentials and a fit to DFT's volumes"}, "values": {"mean_charges_e": {"Ra": 1.5, "Sr": 1.56, "O": -1.53}, "mean_basin_volumes_Å3": {"Ra": 27.2, "Sr": 17.8, "O": 17.8}}, "ground_state": {"method": "r²SCAN", "program": "our DFT code", "energy_above_hull_meV_per_atom": 49, "magnetic_order": "none"}, "run_times": {"this_property": ["Our DFT code, r²SCAN single point with Bader charges (4 atoms, 500 k-points): 7 s on 4 vCPUs (Intel Xeon)."]}}